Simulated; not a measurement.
{"material": "P6₃/mmc InGaO₃(0001) on Pnma Na₂S₅(110)", "family": "junctions of semiconductors and insulators", "design": {"substrate": "Na2S5", "film": "InGaO3", "fit": 1}, "method": "One abrupt interface between two stoichiometric slabs in vacuum, at 0 K, with the film strained to the substrate. Indices are on the axes of each space group's standard setting. Each crystal was relaxed beforehand in r²SCAN+rVV10 in VASP. The learned potential PET-MAD ranked its faces and endings, and with D3 chose the arrangement, and but for magnetic metals and some other magnets set the film's thinning and inner displacements and each slab's far face, which DFT holds as they are. r²SCAN+rVV10 in our DFT code (PAW, 480 eV, dipole correction) relaxed up to 6 Å on each side of the interface, and the same atoms of each slab alone, for up to three pairs of endings. The values are those of the pair with the highest work of separation less the cost of its two cuts, which is the potential's less what the bare slabs gain in DFT. Band edges are those of the unstrained bulk crystals in HSE06, plus any spin–orbit shift from r²SCAN in VASP, lined up by the atoms' potentials in each slab's middle, and followed to the interface along any field there.", "check_against_measurements": {"summary": "The valence offsets were compared with published measurements on 103 pairs, whatever face was measured, and the conduction offsets on 40, many of them derived from measured gaps. They were 0.91 and 0.93 eV off (root mean square). Half of the valence offsets were within 0.38 eV, but 19 missed by over 1 eV, and the worst by 3.9 eV. Sorted afterwards, those with a face that is said to be made neutral by a partly filled plane, or with a warning of a field, did no better than predicting no change, and those with a gap of over 6 eV were about 1.2 eV off. The work and the dipole are unchecked. About a fifth of the library was added after this comparison: most of its magnets, ordered alloys and semimetals, every crystal of over 24 atoms, and those with Pr, Nd or a noble gas.", "properties": {"valence offset": {"bar": "missed, with a mean error in a change of 0.92 eV, against a bar of 0.35 and 1.76 for predicting no change", "least_change_taken_as_resolved": "0.95 eV"}, "conduction offset": {"bar": "missed, with a mean error in a change of 0.70 eV, against a bar of 0.35 and 1.42 for predicting no change", "least_change_taken_as_resolved": "0.95 eV"}}}, "warnings": ["Only those faces of Na₂S₅ that have small cells were tried, so it may have one of lower energy.", "Nothing tests how far the two crystals would react in time, or whether this interface could be grown. Other faces, endings or oxygen contents can give very different values."], "caution": "Some of these results are doubtful; see the notes after them.", "substrate": {"formula": "Na2S5", "space_group": "Pnma", "lattice_lengths_A": [7.573, 14.385, 5.74], "face": "(110)", "cells_in_the_ending": 1, "outer_planes_before_relaxing": "NaS, S at 0.9 Å, S₃ at 1.5 Å, Na₂ at 2.2 Å (the cut goes through a plane of NaS₂, and leaves it partly filled, with NaS)", "on_the_relaxed_bare_face": "each element's outermost atom lies at a depth of 0.0 Å for S and 0.3 Å for Na", "hse06_gap_eV": 2.78, "r2scan_rvv10_gap_without_spin_orbit_coupling_eV": 1.96, "spin_orbit_coupling_included": false, "bare_ionisation_energy_eV": 5.09, "bare_electron_affinity_eV": 2.31}, "film": {"formula": "InGaO3", "space_group": "P6_3/mmc", "lattice_lengths_A": [3.322, 3.322, 12.027], "face": "(0001)", "cells_in_the_ending": 2, "outer_planes_before_relaxing": "GaO, O₂ at 2.0 Å", "on_the_relaxed_bare_face": "each element's outermost atom lies at a depth of 0.0 Å for O, 0.7 Å for Ga and 3.5 Å for In", "note": "The lattice lengths are the unstrained crystal's, and the bare levels the strained film's.", "hse06_gap_eV": 3.3, "r2scan_rvv10_gap_without_spin_orbit_coupling_eV": 2.19, "spin_orbit_coupling_included": true, "bare_ionisation_energy_eV": 8.27, "bare_electron_affinity_eV": 4.97}, "fit": "10 cells of InGaO₃(0001) on 1 of Na₂S₅(110), with [01-10] along [001], in 93.3 Å² and 234 atoms; the film is strained by −0.2% and −2.1% in the plane and +1.2% along its normal", "values": {"valence_offset_eV": -2.35, "conduction_offset_eV": -1.83, "work_of_separation_J_per_m2": 0.47, "shortest_distance_across_A": 2.27, "interface_dipole_eV": 0.83, "alignment": "staggered (type II), with the lower conduction edge in InGaO₃ and the higher valence edge in Na₂S₅"}, "standard_errors": {}, "definitions": {"valence_offset_eV": "The film's valence edge less the substrate's.", "conduction_offset_eV": "The film's conduction edge less the substrate's.", "work_of_separation_J_per_m2": "The energy to part the interface into two relaxed slabs, with the film still strained.", "shortest_distance_across_A": "The shortest distance between an atom of the substrate and one of the film.", "interface_dipole_eV": "How far joining raises the film's levels against the substrate's, from where a common vacuum level puts them."}, "search": ["the learned potential PET-MAD, with D3's dispersion, relaxed 32 placings, and has a work of separation of 0.50 J/m² for this one", "Na₂S₅ ends, before relaxing and in one cell of its face, in NaS, S at 0.9 Å, S₃ at 1.5 Å, Na₂ at 2.2 Å (the cut goes through a plane of NaS₂, and leaves it partly filled, with NaS)", "InGaO₃(0001) is made neutral by a partly filled outer plane, and ends, before relaxing and in 2 cells of its face, in GaO, O₂ at 2.0 Å"], "other_endings": [], "bonding": "shortest distance across 2.27 Å (O–Na, the film's atom first); contacts within 1.17 times their covalent radii and 0.7 Å of both atoms' shortest: O–Na 5.4 per nm² at 2.27–2.61 Å, Ga–S 3.2 per nm² at 2.34–2.59 Å, Ga–Na 2.1 per nm² at 2.81–3.01 Å", "structure": {"cell_A": [[5.74, 0.0, 0.0], [0.0, 16.257, 0.0], [0.0, 0.0, 53.76]], "symbols": "S Na S S S S Na Na S S S S S Na Na S S S S S Na Na S S S S S Na Na S S S S S Na Na S S S S S Na Na S S S S S Na Na S S S S S Na Na S S S S S Na Na S S S S S Na Na S S S S S Na Na S S S S Na S Ga O O O In In O O Ga O Ga O O O In In O O Ga O Ga O O O In In O O O Ga Ga O O O In In O O Ga O Ga O O O In In O O Ga O Ga O O O In In O O O Ga Ga O O O In In O O Ga O Ga O O O In In O O Ga O Ga O O O In In O O O Ga Ga O O O In In O O Ga O Ga O O O In In O O Ga O Ga O O O In In O O O Ga Ga O O O In In O O Ga O Ga O O O In In O O Ga O Ga O O O In In O O O Ga", "substrate_atoms": 84, "positions_from_the_learned_potential_A": [[4.97, 3.69, 6.64], [1.48, 5.38, 6.96], [0.86, 2.81, 7.55], [4.07, 5.0, 7.99], [4.86, 10.51, 8.1], [5.03, 6.87, 7.99], [2.9, 8.74, 9.0], [0.05, 0.57, 9.0], [0.68, 10.55, 9.4], [0.86, 6.74, 9.34], [1.56, 12.45, 9.41], [3.55, 2.2, 9.97], [4.77, 14.57, 10.1], [1.22, 3.99, 10.15], [4.08, 11.83, 10.68], [1.98, 1.23, 10.88], [0.67, 13.62, 10.88], [4.47, 3.37, 11.43], [3.87, 9.1, 11.53], [3.52, 5.22, 11.53], [0.02, 7.06, 12.13], [2.88, 15.13, 12.16], [2.23, 8.9, 12.75], [1.92, 5.04, 12.82], [1.3, 10.74, 12.86], [5.1, 0.48, 13.31], [3.82, 12.84, 13.44], [1.69, 2.29, 13.46], [4.56, 10.05, 14.16], [0.95, 15.77, 14.18], [2.23, 11.87, 14.32], [4.16, 1.61, 14.77], [4.79, 7.31, 14.81], [5.1, 3.45, 14.87], [2.87, 5.29, 15.49], [0.0, 13.42, 15.49], [0.64, 7.13, 16.11], [0.95, 3.28, 16.17], [1.57, 8.98, 16.21], [3.51, 14.97, 16.66], [4.79, 11.08, 16.79], [1.18, 0.53, 16.81], [4.05, 8.29, 17.51], [1.92, 14.0, 17.53], [0.64, 10.11, 17.67], [4.44, 16.1, 18.12], [3.82, 5.54, 18.16], [3.51, 1.69, 18.22], [0.0, 3.53, 18.84], [2.87, 11.66, 18.84], [2.23, 5.37, 19.46], [1.92, 1.51, 19.52], [1.3, 7.21, 19.56], [5.1, 13.21, 20.01], [3.82, 9.31, 20.14], [1.69, 15.02, 20.16], [4.56, 6.53, 20.86], [0.95, 12.24, 20.88], [2.23, 8.34, 21.02], [4.16, 14.34, 21.47], [4.79, 3.78, 21.51], [5.15, 16.17, 21.67], [2.85, 1.72, 22.18], [0.0, 9.89, 22.14], [0.7, 3.69, 22.76], [0.96, 15.98, 23.01], [1.49, 5.61, 22.82], [3.6, 11.33, 23.42], [4.66, 7.65, 23.54], [1.34, 13.21, 23.78], [4.07, 4.97, 23.82], [1.9, 10.45, 24.12], [0.52, 6.65, 24.36], [4.58, 12.25, 25.01], [3.97, 1.79, 24.74], [3.88, 14.18, 25.13], [0.17, 16.18, 25.91], [2.41, 8.39, 25.79], [2.81, 2.4, 26.3], [2.29, 14.4, 26.44], [2.47, 4.44, 25.93], [4.18, 6.99, 27.35], [5.74, 3.21, 26.15], [2.85, 5.52, 27.71], [2.74, 11.67, 46.38], [2.84, 13.29, 47.12], [5.01, 13.29, 44.55], [2.26, 11.67, 44.63], [0.24, 11.67, 43.58], [3.19, 13.29, 43.41], [4.12, 14.92, 42.38], [1.26, 13.29, 42.47], [4.11, 14.92, 40.46], [0.27, 11.67, 40.46], [1.24, 13.29, 40.46], [3.14, 13.29, 40.46], [4.12, 14.92, 38.49], [1.25, 13.29, 38.49], [0.29, 11.67, 37.42], [3.16, 13.29, 37.42], [5.06, 13.29, 36.34], [2.19, 11.67, 36.34], [5.08, 13.29, 34.38], [0.31, 11.67, 34.38], [2.21, 11.67, 34.38], [3.18, 13.29, 34.38], [5.06, 13.33, 32.39], [2.16, 11.67, 32.36], [0.26, 11.65, 31.33], [3.19, 13.26, 31.24], [4.37, 15.29, 30.08], [1.28, 13.3, 30.13], [0.85, 11.5, 27.68], [1.01, 13.2, 28.25], [2.74, 14.92, 46.38], [2.84, 0.29, 47.12], [5.01, 0.29, 44.55], [2.26, 14.92, 44.63], [0.24, 14.92, 43.58], [3.19, 0.29, 43.41], [4.12, 1.91, 42.38], [1.26, 0.29, 42.47], [4.11, 1.91, 40.46], [0.27, 14.92, 40.46], [1.24, 0.29, 40.46], [3.14, 0.29, 40.46], [4.12, 1.91, 38.49], [1.25, 0.29, 38.49], [0.29, 14.92, 37.42], [3.16, 0.29, 37.42], [5.06, 0.29, 36.34], [2.19, 14.92, 36.34], [5.08, 0.29, 34.38], [0.31, 14.92, 34.38], [2.21, 14.92, 34.38], [3.18, 0.29, 34.38], [5.02, 0.27, 32.45], [2.3, 14.91, 32.32], [0.34, 14.91, 31.48], [3.18, 0.35, 31.19], [4.31, 2.13, 30.2], [1.15, 0.27, 30.28], [0.15, 14.75, 27.8], [5.61, 16.19, 28.88], [2.74, 1.91, 46.38], [2.84, 3.54, 47.12], [5.01, 3.54, 44.55], [2.26, 1.91, 44.63], [0.24, 1.91, 43.58], [3.19, 3.54, 43.41], [4.12, 5.16, 42.38], [1.26, 3.54, 42.47], [4.11, 5.16, 40.46], [0.27, 1.91, 40.46], [1.24, 3.54, 40.46], [3.14, 3.54, 40.46], [4.12, 5.16, 38.49], [1.25, 3.54, 38.49], [0.29, 1.91, 37.42], [3.16, 3.54, 37.42], [5.06, 3.54, 36.34], [2.19, 1.91, 36.34], [5.08, 3.54, 34.38], [0.31, 1.91, 34.38], [2.21, 1.91, 34.38], [3.18, 3.54, 34.38], [5.02, 3.53, 32.48], [2.29, 1.89, 32.38], [0.3, 1.89, 31.62], [3.13, 3.6, 31.29], [4.13, 5.16, 30.32], [1.11, 3.41, 30.33], [5.68, 1.5, 27.9], [5.57, 3.05, 28.96], [2.74, 5.17, 46.38], [2.84, 6.79, 47.12], [5.01, 6.79, 44.55], [2.26, 5.16, 44.63], [0.24, 5.16, 43.58], [3.19, 6.79, 43.41], [4.12, 8.41, 42.38], [1.26, 6.79, 42.47], [4.11, 8.42, 40.46], [0.27, 5.16, 40.46], [1.24, 6.79, 40.46], [3.14, 6.79, 40.46], [4.12, 8.42, 38.49], [1.25, 6.79, 38.49], [0.29, 5.16, 37.42], [3.16, 6.79, 37.42], [5.06, 6.79, 36.34], [2.19, 5.17, 36.34], [5.08, 6.79, 34.38], [0.31, 5.17, 34.38], [2.21, 5.17, 34.38], [3.18, 6.79, 34.38], [5.03, 6.79, 32.44], [2.15, 5.19, 32.38], [0.22, 5.15, 31.44], [3.15, 6.81, 31.22], [4.13, 8.44, 30.29], [1.08, 6.69, 30.13], [0.11, 4.55, 27.96], [0.5, 6.41, 28.35], [2.74, 8.42, 46.38], [2.84, 10.04, 47.12], [5.01, 10.04, 44.55], [2.26, 8.42, 44.63], [0.24, 8.41, 43.58], [3.19, 10.04, 43.41], [4.12, 11.67, 42.38], [1.26, 10.04, 42.47], [4.11, 11.67, 40.46], [0.27, 8.41, 40.46], [1.24, 10.04, 40.46], [3.14, 10.04, 40.46], [4.12, 11.67, 38.49], [1.25, 10.04, 38.49], [0.29, 8.42, 37.42], [3.16, 10.04, 37.42], [5.06, 10.04, 36.34], [2.19, 8.42, 36.34], [5.08, 10.04, 34.38], [0.31, 8.42, 34.38], [2.21, 8.42, 34.38], [3.18, 10.04, 34.38], [5.08, 10.06, 32.43], [2.15, 8.4, 32.35], [0.23, 8.38, 31.38], [3.19, 10.04, 31.29], [4.15, 11.7, 30.27], [1.19, 9.99, 30.2], [0.96, 8.25, 27.64], [0.9, 9.87, 28.39]], "relaxed_positions_A": [[4.97, 3.69, 6.64], [1.48, 5.38, 6.96], [0.86, 2.81, 7.55], [4.07, 5.0, 7.99], [4.86, 10.51, 8.1], [5.03, 6.87, 7.99], [2.9, 8.74, 9.0], [0.05, 0.57, 9.0], [0.68, 10.55, 9.4], [0.86, 6.74, 9.34], [1.56, 12.45, 9.41], [3.55, 2.2, 9.97], [4.77, 14.57, 10.1], [1.22, 3.99, 10.15], [4.08, 11.83, 10.68], [1.98, 1.23, 10.88], [0.67, 13.62, 10.88], [4.47, 3.37, 11.43], [3.87, 9.1, 11.53], [3.52, 5.22, 11.53], [0.02, 7.06, 12.13], [2.88, 15.13, 12.16], [2.23, 8.9, 12.75], [1.92, 5.04, 12.82], [1.3, 10.74, 12.86], [5.1, 0.48, 13.31], [3.82, 12.84, 13.44], [1.69, 2.29, 13.46], [4.56, 10.05, 14.16], [0.95, 15.77, 14.18], [2.23, 11.87, 14.32], [4.16, 1.61, 14.77], [4.79, 7.31, 14.81], [5.1, 3.45, 14.87], [2.87, 5.29, 15.49], [0.0, 13.42, 15.49], [0.64, 7.13, 16.11], [0.95, 3.28, 16.17], [1.57, 8.98, 16.21], [3.51, 14.97, 16.66], [4.79, 11.08, 16.79], [1.18, 0.53, 16.81], [4.05, 8.29, 17.51], [1.92, 14.0, 17.53], [0.64, 10.11, 17.67], [4.44, 16.1, 18.12], [3.82, 5.54, 18.16], [3.51, 1.69, 18.22], [0.0, 3.53, 18.84], [2.87, 11.66, 18.84], [2.23, 5.37, 19.46], [1.92, 1.51, 19.52], [1.3, 7.21, 19.56], [5.1, 13.21, 20.01], [3.82, 9.31, 20.14], [1.69, 15.02, 20.16], [4.56, 6.53, 20.86], [0.95, 12.24, 20.88], [2.23, 8.34, 21.02], [4.16, 14.34, 21.47], [4.79, 3.78, 21.51], [5.17, 16.15, 21.64], [2.88, 1.67, 22.17], [-0.01, 9.89, 22.15], [0.72, 3.69, 22.74], [0.97, 15.97, 23.01], [1.47, 5.61, 22.83], [3.56, 11.32, 23.4], [4.64, 7.62, 23.57], [1.32, 13.19, 23.76], [4.01, 4.9, 23.83], [1.88, 10.4, 24.12], [0.47, 6.57, 24.4], [4.58, 12.17, 25.0], [4.03, 1.81, 24.73], [3.93, 14.1, 25.21], [0.15, 16.15, 25.9], [2.39, 8.33, 25.78], [2.81, 2.38, 26.28], [2.26, 14.36, 26.43], [2.46, 4.45, 25.99], [4.17, 7.03, 27.41], [5.77, 3.22, 26.17], [2.84, 5.54, 27.75], [2.74, 11.68, 46.39], [2.83, 13.31, 47.13], [5.0, 13.3, 44.56], [2.26, 11.68, 44.63], [0.24, 11.68, 43.59], [3.19, 13.3, 43.41], [4.12, 14.93, 42.39], [1.26, 13.3, 42.48], [4.11, 14.93, 40.47], [0.27, 11.68, 40.47], [1.24, 13.3, 40.47], [3.14, 13.3, 40.47], [4.12, 14.93, 38.5], [1.25, 13.3, 38.5], [0.28, 11.68, 37.42], [3.15, 13.31, 37.42], [5.06, 13.31, 36.35], [2.19, 11.68, 36.35], [5.07, 13.31, 34.38], [0.3, 11.68, 34.38], [2.2, 11.68, 34.38], [3.17, 13.31, 34.38], [5.06, 13.33, 32.4], [2.16, 11.7, 32.37], [0.27, 11.67, 31.31], [3.19, 13.28, 31.23], [4.36, 15.29, 30.11], [1.29, 13.32, 30.13], [0.83, 11.52, 27.73], [1.06, 13.24, 28.24], [2.74, 14.93, 46.39], [2.83, 0.3, 47.13], [5.0, 0.3, 44.56], [2.26, 14.93, 44.63], [0.24, 14.93, 43.59], [3.19, 0.3, 43.41], [4.12, 1.92, 42.39], [1.26, 0.3, 42.48], [4.11, 1.92, 40.47], [0.27, 14.93, 40.47], [1.24, 0.3, 40.47], [3.14, 0.3, 40.47], [4.12, 1.92, 38.5], [1.25, 0.3, 38.5], [0.28, 14.93, 37.42], [3.15, 0.3, 37.42], [5.06, 0.3, 36.35], [2.19, 14.93, 36.35], [5.07, 0.3, 34.38], [0.3, 14.93, 34.38], [2.2, 14.93, 34.38], [3.17, 0.3, 34.38], [5.02, 0.28, 32.47], [2.29, 14.92, 32.34], [0.33, 14.91, 31.48], [3.17, 0.36, 31.2], [4.3, 2.14, 30.22], [1.15, 0.29, 30.3], [0.12, 14.75, 27.84], [5.61, 16.2, 28.89], [2.74, 1.93, 46.39], [2.83, 3.55, 47.13], [5.0, 3.55, 44.56], [2.26, 1.92, 44.63], [0.24, 1.92, 43.59], [3.19, 3.55, 43.41], [4.12, 5.17, 42.39], [1.26, 3.55, 42.48], [4.11, 5.18, 40.47], [0.27, 1.92, 40.47], [1.24, 3.55, 40.47], [3.14, 3.55, 40.47], [4.12, 5.18, 38.5], [1.25, 3.55, 38.5], [0.28, 1.93, 37.42], [3.15, 3.55, 37.42], [5.06, 3.55, 36.35], [2.19, 1.93, 36.35], [5.07, 3.55, 34.38], [0.3, 1.93, 34.38], [2.2, 1.93, 34.38], [3.17, 3.55, 34.38], [5.01, 3.54, 32.49], [2.28, 1.9, 32.4], [0.29, 1.9, 31.64], [3.12, 3.61, 31.3], [4.12, 5.17, 30.34], [1.11, 3.42, 30.35], [5.69, 1.51, 27.93], [5.57, 3.05, 28.97], [2.74, 5.18, 46.39], [2.83, 6.8, 47.13], [5.0, 6.8, 44.56], [2.26, 5.18, 44.63], [0.24, 5.18, 43.59], [3.19, 6.8, 43.41], [4.12, 8.43, 42.39], [1.26, 6.8, 42.48], [4.11, 8.43, 40.47], [0.27, 5.18, 40.47], [1.24, 6.8, 40.47], [3.14, 6.8, 40.47], [4.12, 8.43, 38.5], [1.25, 6.8, 38.5], [0.28, 5.18, 37.42], [3.15, 6.8, 37.42], [5.06, 6.8, 36.35], [2.19, 5.18, 36.35], [5.07, 6.8, 34.38], [0.3, 5.18, 34.38], [2.2, 5.18, 34.38], [3.17, 6.8, 34.38], [5.03, 6.8, 32.46], [2.15, 5.2, 32.4], [0.22, 5.17, 31.44], [3.14, 6.83, 31.22], [4.13, 8.46, 30.31], [1.08, 6.7, 30.14], [0.09, 4.56, 28.0], [0.49, 6.42, 28.36], [2.74, 8.43, 46.39], [2.83, 10.06, 47.13], [5.0, 10.05, 44.56], [2.26, 8.43, 44.63], [0.24, 8.43, 43.59], [3.19, 10.05, 43.41], [4.12, 11.68, 42.39], [1.26, 10.05, 42.48], [4.11, 11.68, 40.47], [0.27, 8.43, 40.47], [1.24, 10.05, 40.47], [3.14, 10.05, 40.47], [4.12, 11.68, 38.5], [1.25, 10.05, 38.5], [0.28, 8.43, 37.42], [3.15, 10.05, 37.42], [5.06, 10.05, 36.35], [2.19, 8.43, 36.35], [5.07, 10.05, 34.38], [0.3, 8.43, 34.38], [2.2, 8.43, 34.38], [3.17, 10.05, 34.38], [5.08, 10.08, 32.44], [2.15, 8.41, 32.38], [0.23, 8.4, 31.39], [3.19, 10.06, 31.3], [4.15, 11.71, 30.28], [1.21, 10.0, 30.21], [0.97, 8.26, 27.67], [0.93, 9.88, 28.4]], "largest_force_eV_per_A": 0.046}, "notes_on_the_results": {"warnings": ["Na₂S₅'s bare levels, and so the dipole, are those of its partly filled plane, and may be far from a real surface's. So may the line-up, where the crystals hardly bond.", "InGaO₃'s bare levels, and so the dipole, are those of its partly filled plane, and may be far from a real surface's. So may the line-up, where the crystals hardly bond.", "The joined cell has rearranged, moving an atom of Na in Na₂S₅ by 1.8 Å and an atom of Ga in InGaO₃ by 1.6 Å, and another search could end elsewhere."]}, "run_times": ["structure search with the learned potential PET-MAD and D3 (234 atoms): 865 s on 16 vCPUs (AMD EPYC).", "r²SCAN+rVV10 potentials and edges of a bulk crystal in our DFT code, 2 runs (10 to 28 atoms): 6 to 12 s each on 16 vCPUs (AMD EPYC).", "HSE06 band edges of a bulk crystal in our DFT code (28 atoms): 9 s on 60 vCPUs (AMD EPYC).", "HSE06 band edges of a bulk crystal in our DFT code (10 atoms): 8 s on 16 vCPUs (AMD EPYC).", "r²SCAN+rVV10 relaxation of a slab in our DFT code, 3 runs (84 to 234 atoms): 73 to 1,160 s each on 16 vCPUs (AMD EPYC, Intel Xeon).", "r²SCAN+rVV10 single point of a slab in our DFT code, 3 runs (84 to 234 atoms): 49 to 464 s each on 16 vCPUs (AMD EPYC, Intel Xeon)."]}